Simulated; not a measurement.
{"subject": "Segregation of Mo to the (11-22)[1-100] symmetric tilt boundary of Ru (hcp)", "series": ["Guests at the (11-22)[1-100] symmetric tilt boundary of Ru (hcp), in which the guest changes", "Mo at the grain boundaries of Ru (hcp), in which the boundary changes", "Mo at the (11-22)[1-100] symmetric tilt boundary of hcp metals, in which the host changes"], "method": "Plane-wave PAW r²SCAN, at a cutoff of 450 eV, with no spin–orbit coupling, zero-point energy or entropy. The periodic cell has 176 sites and one guest for every 0.95 nm² of the boundary, 10.1 Å from its images. Its size is fixed, and its second boundary, whose atoms are held, is 12.7 Å away. The learned potential PET-MAD proposed forms at the boundary from 19 starts. r²SCAN relaxed 4 of those forms, mostly the likeliest to be lowest. The perfect crystal, in a cell of 96 sites, was searched likewise. The starts had the guest both on sites and in holes, and an atom that it replaces goes to the perfect crystal. A guest beside a vacancy wasn't tried, and a large one may lie lower there. Relaxations ran to 0.015 eV/Å, looser than the program's default, on 4 k-points with a Gaussian smearing of 0.25 eV. Each energy is a single point on 25 k-points, at a smearing of 0.15 eV, with a search for lower electronic states, extrapolated to no smearing. In those the program solves a few k-points and interpolates to the rest, which isn't its default, and the search's trials take a coarser mesh. The other cells' meshes are about as dense. The other methods are such single points on r²SCAN's lowest structures, scaled to their own volume of Ru: PBEsol (360 eV, lengths × 0.9954) and RPBE (360 eV, lengths × 1.0116). Neighbours are an element's atoms up to 1.25 times as far as its nearest. A segregation energy is a form's energy less that of the guest's lowest form in the perfect crystal, so a negative one means that the boundary binds it. Whether the guest would dissolve or precipitate isn't tested.", "known_errors": "In our tests on 14 cases in metals, twice the area moved the lowest segregation energy by 0.04 eV on average (6% of the mean size, and at most 0.20 eV), and the change in the work of separation by 0.05 eV on average (5% of the mean size, and at most 0.39 eV). Harder searches on other potentials found a form over 0.05 eV lower, in the bulk or at the boundary, in none of 40 random cases, and on the faces in 1 of 40.", "lab_check": "This sort missed its lab check, of segregation energies in metals. Differences between guests' enthalpies in one metal were off by 0.43 eV, or 139% of their measured size. The median of three of our higher-energy boundaries stood for a polycrystal. Ours is the lowest site's energy at 0 K, while a measurement is made hot, and averages over many sites.", "clean_boundary": {"method": "r²SCAN", "crystal": "hcp", "disorientation_deg": 64.8, "energy_J_m2": 0.768, "excess_volume_A": 0.13, "work_of_separation_J_m2": 6.07, "roomiest_hole_radius_A": 2.03, "roomiest_hole_radius_in_the_bulk_A": 1.89, "repeat_in_coincidence_cells": 1, "found_by": "A search of 2,347 trials on interatomic potentials, ranked by the learned PET-MAD, varied the grains' slide, the boundary's number of atoms and its repeat, at the crystal's composition. r²SCAN relaxed the lowest candidates, and this is the lowest of those that ended soundly, or the simplest that ties with it."}, "in_the_perfect_crystal": [{"form": "in place of Ru", "r²SCAN": {"site_without_the_guest": {"neighbours": "12 Ru at a mean 2.67 Å", "Voronoi_volume_A3": 13.5}, "guest_to_neighbours_A": {"Ru": [2.65, 2.65, 2.65, 2.65, 2.65, 2.65, 2.72, 2.72, 2.72, 2.72, 2.72, 2.72]}, "guest_Voronoi_volume_A3": 13.7, "largest_move_of_the_host_A": 0.02, "guest_Bader_charge_e": 0.85}}], "at_the_boundary": [{"form": "in place of Ru, on the plane (the roomiest site)", "such_places_per_nm2": 8.46, "r²SCAN": {"site_without_the_guest": {"neighbours": "12 Ru at a mean 2.71 Å", "Voronoi_volume_A3": 14.2}, "guest_to_neighbours_A": {"Ru": [2.66, 2.68, 2.68, 2.68, 2.69, 2.69, 2.75, 2.75, 2.75, 2.75, 2.78, 2.78]}, "guest_Voronoi_volume_A3": 14.4, "largest_move_of_the_host_A": 0.02, "guest_Bader_charge_e": 0.84, "segregation_energy_eV": -0.15}}, {"form": "in place of Ru, 1.2 Å from the plane", "such_places_per_nm2": 16.92, "r²SCAN": {"site_without_the_guest": {"neighbours": "11 Ru at a mean 2.66 Å", "Voronoi_volume_A3": 13.8}, "guest_to_neighbours_A": {"Ru": [2.48, 2.64, 2.65, 2.65, 2.68, 2.68, 2.69, 2.71, 2.71, 2.72, 2.8]}, "guest_Voronoi_volume_A3": 14.1, "largest_move_of_the_host_A": 0.03, "guest_Bader_charge_e": 0.84, "segregation_energy_eV": -0.09}}, {"form": "in place of Ru, 2.3 Å from the plane", "such_places_per_nm2": 16.92, "r²SCAN": {"site_without_the_guest": {"neighbours": "12 Ru at a mean 2.68 Å", "Voronoi_volume_A3": 13.6}, "guest_to_neighbours_A": {"Ru": [2.62, 2.66, 2.66, 2.66, 2.67, 2.69, 2.69, 2.7, 2.72, 2.73, 2.74, 2.76]}, "guest_Voronoi_volume_A3": 13.8, "largest_move_of_the_host_A": 0.03, "guest_Bader_charge_e": 0.84, "segregation_energy_eV": -0.08}}, {"form": "in place of Ru, 3.5 Å from the plane (the tightest site)", "such_places_per_nm2": 16.92, "r²SCAN": {"site_without_the_guest": {"neighbours": "12 Ru at a mean 2.67 Å", "Voronoi_volume_A3": 13.4}, "guest_to_neighbours_A": {"Ru": [2.64, 2.64, 2.65, 2.65, 2.66, 2.66, 2.69, 2.7, 2.71, 2.72, 2.72, 2.75]}, "guest_Voronoi_volume_A3": 13.6, "largest_move_of_the_host_A": 0.02, "guest_Bader_charge_e": 0.85, "segregation_energy_eV": -0.04}}], "lowest_form": {"segregation_energy_eV": {"r²SCAN": -0.15, "PBEsol": -0.17, "RPBE": -0.14}, "agreement": "The methods agree on the sign. In r²SCAN, PBEsol and RPBE the boundary binds the guest. They span 0.03 eV, or 18% of the largest."}, "cohesion": {"method": "The cell is parted at the weakest cut that was found for the clean boundary (others may be as weak) by 13 Å of vacuum, with a dipole correction, and relaxed. The change in the work of separation is the guest's energy on the faces less that in its lowest form at the boundary (Rice and Wang's measure), so a positive one strengthens it and a negative one embrittles it. This is ideal brittle parting, with no plasticity, and it matters only as far as the guest gathers there. r²SCAN relaxed 3 of the potential's forms on the faces.", "lab_check": "This sort passed its lab check, of the sign of a guest's effect on cohesion in metals. Most of those measurements are loose, and the size of the change is unchecked.", "doubts": ["Some of these results are doubtful; see the notes after them."], "with_the_guest_in_its_lowest_form_on_or_just_under_either_face": {"form": "in place of Ru, 2.1 Å beneath the outermost plane of a face", "r²SCAN": {"site_without_the_guest": {"neighbours": "12 Ru at a mean 2.66 Å", "Voronoi_volume_A3": 13.2}, "guest_to_neighbours_A": {"Ru": [2.51, 2.59, 2.65, 2.65, 2.66, 2.67, 2.68, 2.68, 2.7, 2.73, 2.74, 2.76]}, "guest_Voronoi_volume_A3": 13.4, "largest_move_of_the_host_A": 0.04, "guest_Bader_charge_e": 0.91, "change_in_work_function_eV": -0.01, "segregation_energy_eV": -0.28}, "change_in_work_of_separation_eV_per_guest": {"r²SCAN": -0.12, "PBEsol": -0.11, "RPBE": -0.12}, "at_this_coverage": {"r²SCAN": {"J_m2": -0.02, "percent_of_the_clean_work": -0.3}}, "agreement": "The methods agree on the sign. In r²SCAN, PBEsol and RPBE it lowers the work of separation of the boundary. They span 0.01 eV, or 8% of the largest."}, "with_the_guest_left_where_that_cut_finds_it": {"form": "in place of Ru, in the outermost plane of a face", "r²SCAN": {"site_without_the_guest": {"neighbours": "7 Ru at a mean 2.61 Å"}, "guest_to_neighbours_A": {"Ru": [2.52, 2.61, 2.61, 2.63, 2.64, 2.64, 2.66]}, "largest_move_of_the_host_A": 0.03, "guest_Bader_charge_e": 0.64, "change_in_work_function_eV": -0.07, "segregation_energy_eV": 0.05}, "change_in_work_of_separation_eV_per_guest": {"r²SCAN": 0.21, "PBEsol": 0.18, "RPBE": 0.26}, "at_this_coverage": {"r²SCAN": {"J_m2": 0.04, "percent_of_the_clean_work": 0.6}}, "agreement": "The methods agree on the sign. In r²SCAN, PBEsol and RPBE it raises the work of this parting, which isn't the easiest. They span 0.08 eV, or 31% of the largest."}, "notes_on_the_results": {"doubts": ["In r²SCAN, on the faces, the cell without the guest is magnetic, which may be an artefact."]}}, "structure": {"about": "The lowest form at the boundary, relaxed in r²SCAN, in Å, from the guest outwards. The boundary is normal to z.", "cell": [[9.367, 5.048, 0.0], [0.0, 10.095, 0.0], [0.0, 0.0, 25.381]], "atoms": "Mo 0.00 0.00 0.00; Ru -0.83 -2.53 0.00; Ru -0.82 2.55 0.00; Ru 1.54 1.81 1.25; Ru 1.54 1.81 -1.26; Ru -0.82 1.08 2.32; Ru -0.82 1.08 -2.32; Ru 2.33 -0.73 -1.25; Ru 2.33 -0.73 1.25; Ru 0.00 -1.44 2.34; Ru -0.01 -1.44 -2.34; Ru -2.37 -0.73 1.25; Ru -2.37 -0.73 -1.25; Ru 1.52 -3.25 1.25; Ru 1.52 -3.25 -1.25; Ru 1.53 0.36 3.50; Ru -3.15 1.80 1.25; Ru -3.15 1.80 -1.25; Ru 1.53 0.36 -3.50; Ru -0.01 3.60 2.32; Ru -0.01 3.61 -2.32; Ru 3.86 -2.52 0.00; Ru 3.86 2.53 0.00; Ru 3.86 1.09 2.33; Ru 3.86 1.09 -2.33; Ru -0.82 -3.96 -2.32; Ru -0.82 -3.96 2.32; Ru 4.67 0.00 0.00; Ru -3.17 -3.25 1.25; Ru -3.17 -3.25 -1.25; Ru -0.81 -0.35 4.63; Ru -0.81 -0.35 -4.63; Ru 2.32 -2.16 3.51; Ru -3.15 0.37 3.50; Ru -3.15 0.37 -3.50; Ru 2.32 -2.16 -3.51; Ru -2.36 -2.16 3.51; Ru -2.36 -2.16 -3.51; Ru 0.00 -5.03 0.00; Ru 2.33 4.33 -1.25; Ru 2.33 4.34 1.25; Ru 2.32 2.89 3.51; Ru 2.32 2.89 -3.51; Ru -0.02 2.17 4.63; Ru -0.02 2.17 -4.63; Ru -2.37 2.90 3.50; Ru -2.37 2.89 -3.51; Ru -0.03 -2.88 4.63; Ru -0.03 -2.89 -4.63; Ru 3.88 -0.35 4.62; Ru 3.88 -0.35 -4.63; Ru 1.53 -1.09 5.78; Ru 1.53 -1.09 -5.79; Ru 4.67 3.61 2.33; Ru 4.67 3.61 -2.33; Ru -2.36 -5.77 1.25; Ru -2.36 -5.77 -1.25; Ru 2.31 1.43 5.78; Ru 2.31 1.43 -5.79; Ru -2.37 1.43 5.78; Ru -2.37 1.43 -5.79; Ru 1.53 5.42 3.50; Ru 1.53 5.42 -3.51; Ru -3.15 -4.68 3.51; Ru -3.15 -4.68 -3.51; Ru -3.15 -1.09 5.78; Ru -3.15 -1.09 -5.78; Ru 4.68 5.06 0.00; Ru 4.66 2.17 4.63; Ru 4.66 2.17 -4.63; Ru -0.03 0.72 6.91; Ru -0.03 0.72 -6.91; Ru -0.81 -5.40 4.62; Ru -0.81 -5.41 -4.63; Ru 1.53 3.96 5.78; Ru 1.53 3.96 -5.78; Ru -0.81 -1.80 6.91; Ru -0.81 -1.80 -6.91; Ru 2.32 -3.62 5.79; Ru 2.32 -3.62 -5.79; Ru -2.37 -3.62 5.79; Ru -2.37 -3.62 -5.79; Ru 3.86 6.14 2.33; Ru 3.86 6.14 -2.33; Ru 3.88 4.70 4.63; Ru 3.88 4.69 -4.63; Ru -0.81 3.25 6.91; Ru -0.81 3.25 -6.91; Ru 3.88 -1.80 6.91; Ru 3.87 -1.80 -6.91; Ru -0.02 -4.33 6.90; Ru -0.02 -4.33 -6.91; Ru -4.68 -6.49 2.33; Ru -4.68 -6.48 -2.33; Ru 4.66 0.72 6.91; Ru 4.66 0.72 -6.91; Ru 2.32 -0.02 8.07; Ru 2.31 -0.02 -8.07; Ru -2.37 -0.02 8.07; Ru -2.37 -0.02 -8.07; Ru 3.88 3.24 6.91; Ru 3.87 3.25 -6.91; Ru 1.53 2.51 8.07; Ru 1.53 2.51 -8.07; Ru 1.53 -2.54 8.07; Ru 1.53 -2.54 -8.07; Ru -3.15 -6.14 5.79; Ru -3.15 -6.14 -5.79; Ru -3.15 2.51 8.07; Ru -3.15 2.51 -8.07; Ru -3.15 -2.54 8.07; Ru -3.15 -2.54 -8.07; Ru -0.02 -0.74 9.18; Ru -0.02 -0.74 -9.19; Ru -0.81 1.79 9.18; Ru -0.81 1.79 -9.19; Ru 4.66 7.22 -4.63; Ru 4.66 7.22 4.63; Ru -0.81 -3.26 9.18; Ru -0.81 -3.26 -9.19; Ru 2.31 5.03 8.07; Ru 2.31 5.03 -8.07; Ru -2.37 -5.06 8.07; Ru -2.37 -5.06 -8.07; Ru 3.87 1.79 9.18; Ru 3.87 1.79 -9.19; Ru 4.66 5.77 6.91; Ru 4.66 5.77 -6.91; Ru -0.02 4.31 9.19; Ru -0.02 4.31 -9.19; Ru 4.66 -0.74 9.18; Ru 4.66 -0.74 -9.19; Ru 1.51 1.06 10.36; Ru 1.51 1.06 -10.37; Ru 2.33 -1.46 10.37; Ru -2.35 -1.46 10.37; Ru 2.33 -1.46 -10.37; Ru -2.35 -1.46 -10.37; Ru -3.17 1.06 10.36; Ru -3.17 1.06 -10.37; Ru 4.66 4.31 9.19; Ru 4.66 4.31 -9.19; Ru 1.51 -3.98 10.36; Ru 1.51 -3.98 -10.37; Ru 2.33 3.59 10.37; Ru 2.33 3.59 -10.37; Ru -2.35 3.59 10.37; Ru -2.35 3.59 -10.37; Ru -0.82 0.35 11.44; Ru -0.82 0.35 -11.44; Ru -3.17 -3.98 10.36; Ru -3.17 -3.99 -10.37; Ru -0.02 -2.17 11.44; Ru -0.02 -2.17 -11.44; Ru -0.02 2.88 11.44; Ru -0.02 2.88 -11.44; Ru 3.86 0.35 11.44; Ru 3.86 0.35 -11.44; Ru 3.87 6.84 9.18; Ru 3.87 6.83 -9.19; Ru -0.82 -4.69 11.44; Ru -0.82 -4.69 -11.44; Ru 4.67 -2.17 11.44; Ru 4.67 -2.17 -11.44; Ru 4.67 2.88 11.44; Ru 4.67 2.88 -11.44; Ru 1.51 -0.38 12.69; Ru 2.33 2.15 12.69; Ru -2.35 2.15 12.69; Ru -3.17 -0.38 12.69; Ru 2.33 -2.90 12.69; Ru -2.35 -2.90 12.69; Ru 3.86 5.40 11.44; Ru 3.86 5.40 -11.44; Ru 1.51 4.67 12.69; Ru -3.17 -5.43 12.69"}, "run_times": ["relaxations with the learned potential PET-MAD, which propose the guest's sites, 3 runs (96 to 176 atoms): 136 to 242 s each on 16 vCPUs (AMD EPYC).", "r²SCAN relaxation, 5 runs (96 to 176 atoms): 79 to 292 s each on 8 vCPUs (AMD EPYC).", "r²SCAN single point, with a search for lower electronic states, in the DFT code, 2 runs (96 atoms): 659 to 853 s each on 8 vCPUs (AMD EPYC).", "PBEsol stresses of the perfect crystal, for its lattice, in the DFT code (2 atoms): 13 s on 16 vCPUs (AMD EPYC).", "PBEsol single point, with a search for lower electronic states, in the DFT code, 2 runs (96 atoms): 295 to 467 s each on 8 vCPUs (AMD EPYC).", "RPBE stresses of the perfect crystal, for its lattice, in the DFT code (2 atoms): 13 s on 16 vCPUs (AMD EPYC).", "RPBE single point, with a search for lower electronic states, in the DFT code, 2 runs (96 atoms): 255 to 448 s each on 8 vCPUs (AMD EPYC).", "r²SCAN relaxation, 5 runs (176 atoms): 151 to 419 s each on 16 vCPUs (AMD EPYC).", "r²SCAN single point, with a search for lower electronic states, in the DFT code, 4 runs (176 atoms): 58 to 324 s each on one H200.", "r²SCAN single point, with a search for lower electronic states, in the DFT code, 4 runs (176 atoms): 1,777 to 2,522 s each on 16 vCPUs (AMD EPYC, Intel Xeon).", "PBEsol single point, with a search for lower electronic states, in the DFT code, 5 runs (176 atoms): 25 to 34 s each on one H200.", "RPBE single point, with a search for lower electronic states, in the DFT code, 5 runs (176 atoms): 25 to 42 s each on one H200.", "r²SCAN relaxation, in which at least one calculation stopped for want of memory: 288 s on 16 vCPUs (AMD EPYC).", "r²SCAN relaxation, 5 runs (176 atoms): 75 to 187 s each on one H200."]}